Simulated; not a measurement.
{"series": "The cleavage of fluorite-type CoSi2 on (1 1 1), with guests on Co sites, 1 in 4 cells", "what_changes": "the guest", "about": "These values are gathered from the members' own records, and the series may have further members that aren't given here. A pair of members is compared in the methods that have both. The methods disagree on it if two put it in opposite orders, each by more than any stated margin, and it's otherwise too close to tell if one is within that margin. Signs are counted likewise. A percentage is null where the mean size is within the margin. Agreement between methods doesn't show that they're right.", "quantities": [{"quantity": "the change in the relaxed work of separation, in eV for each guest"}, {"quantity": "the change in the peak of the rigid traction, in per cent", "methods_and_checks": ["The work of separation is the energy to part the crystal at a cut, per unit area, and so is the sum of the two new faces' energies. The rigid one moves the two sides apart with no atom relaxed, and the traction is its slope with the opening. The relaxed work's change for each guest is the guest's energy on the new face less that in the crystal, which is the segregation energy in Rice and Wang's theory of embrittlement. A negative one weakens the crystal. The number of guests is fixed, as in a fast fracture, and every cell is neutral. r²SCAN relaxed a member in VASP 6.6.1 (a patched build), and any other functional is a single point on its structures, strained to its own lattice but for HSE06 and r²SCAN+rVV10. Values of this sort haven't been checked against measurements."], "agreement": {"margin": 1.0, "all methods": {"on_each_pair's_order": {"agree": 102, "disagree": 1, "too_close_to_tell": 87}}, "PBEsol against r2SCAN": {"on_each_pair's_order": {"agree": 113, "disagree": 1, "too_close_to_tell": 76}, "mean_difference": 1.15, "mean_absolute_difference_as_percent_of_the_mean_size": 27.4}, "RPBE against r2SCAN": {"on_each_pair's_order": {"agree": 110, "disagree": 0, "too_close_to_tell": 80}, "mean_difference": 1.37, "mean_absolute_difference_as_percent_of_the_mean_size": 31.3}, "r2SCAN+rVV10 against r2SCAN": {"on_each_pair's_order": {"agree": 135, "disagree": 0, "too_close_to_tell": 55}, "mean_difference": -0.265, "mean_absolute_difference_as_percent_of_the_mean_size": 6.1}}}]}